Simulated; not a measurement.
{"formula": "FrRb2PtO4", "space_group": "Immm", "property": "magnetic ground state among collinear orders", "method": {"name": "r²SCAN", "program": "dft", "known_error": "On insulators without a U in our tests, it told rightly whether a magnet has a net moment or is an antiferromagnet in 124 of 135, missed measured ordered moments by 0.4 μB on average, and gave an order to 9 of 22 that really have none."}, "notes": ["The moments are spins alone, and a site's is that within a sphere whose radius is about 0.4 of its atom's shortest bond.", "The values with spin–orbit coupling rest on a further run, with no atom moved and the spins started along c. All the others leave it out.", "Nearly all the compounds of Fr from which the hull is built are copies of like elements' compounds, so a missing competing phase is likelier than usual.", "With spin–orbit coupling a gap in r²SCAN is usually too narrow, so it needn't be nearer the real one than the gap without.", "The magnetic orders were compared without spin–orbit coupling, which is strong on Pt, and can change which is lowest."], "caution": "Some of these results are doubtful; see the notes after them.", "values": {"magnetic_order": "antiferromagnetic", "kind_of_order_is_decided_in_this_method": true, "net_moment_μB_per_formula_unit": 0.0, "site_moments_μB": {"Pt": [0.85, -0.85], "O": [0.39, -0.39]}, "with_spin_orbit": {"sizes_of_spin_moments_μB": {"Pt": 0.82, "O": 0.38}}, "without_it_on_the_same_k_points": {"sizes_of_spin_moments_μB": {"Pt": 0.85, "O": 0.39}}, "list_of_orders": [{"order": "the ground state's order (spins opposed in all of the Pt–Pt pairs at 4.29 Å, none at 6.65 Å and half at 7.34 Å)", "energy_meV_per_magnetic_atom": -10.2}, {"order": "spins opposed in all of the Pt–Pt pairs at 4.29 Å, all at 6.65 Å and half at 7.34 Å", "energy_meV_per_magnetic_atom": -7.8}, {"order": "spins opposed in none of the Pt–Pt pairs at 4.29 Å, all at 6.65 Å and half at 7.34 Å", "energy_meV_per_magnetic_atom": -2.5}, {"order": "parallel spins", "energy_meV_per_magnetic_atom": 0}]}, "structure": {"cell": {"a": 4.289, "b": 6.647, "c": 12.372}, "sites": [["Fr", "2a", 0, 0, 0], ["Rb", "4j", 0.5, 0, 0.2741], ["Pt", "2c", 0.5, 0.5, 0], ["O", "8l", 0, 0.1998, 0.3915]], "relaxed_in": "r²SCAN", "starting_structure": "a guess, made by putting other elements into another crystal's structure, with its cell estimated from like compounds, by learned potentials and a fit to DFT's volumes"}, "ground_state": {"method": "r²SCAN", "program": "dft", "energy_above_hull_meV_per_atom": 0}, "notes_on_the_results": {"notes": ["By their coarse meshes of k-points, the list's energies can be several meV off.", "Spins are opposed in all of the Pt–Pt pairs at 4.29 Å. The spins form alternating (101) layers, 4.1 Å apart.", "This is the lowest state found from six collinear starts. The list's distances and energies, per Pt, are from rougher runs with fewer k-points, on the structure relaxed from parallel spins. With the full k-points, and relaxed only where that promised a gain, this state lies 10.2 meV per Pt below parallel spins. Relaxing this order promised next to no gain, so its structure is the one to which the parallel start relaxed. The list leaves out further states, from +1.0 up.", "Without a U, the gap in r²SCAN of a compound with moments on an open d shell can be several times too narrow."]}}